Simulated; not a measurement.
{"series": "Adsorption of Hacac on amorphous Al₂O₃", "what_changes": "how the surface is ended", "about": "These values are gathered from the members' own records, and the series may have further members that aren't given here. A pair of members is compared in the methods that have both. The methods disagree on it if two put it in opposite orders, each by more than any stated margin, and it's otherwise too close to tell if one is within that margin. Signs are counted likewise. A percentage is null where the mean size is within the margin. Agreement between methods doesn't show that they're right.", "quantities": [{"quantity": "adsorption energy, in eV", "methods_and_checks": ["Plane-wave PAW DFT, with one adsorbate in a periodic slab's cell. A learned potential proposed the poses, r²SCAN+rVV10 relaxed the best, and the other functionals took its lowest structure, which they relaxed again on metals and left as it was elsewhere, so another form may be lower in them. Each value is for the lowest structure found in which the adsorbate stays whole, counted from the clean slab and the free adsorbate, and is negative for binding. A member that reacted in every start, or in effect in its lowest structure, is missing. Reactions weren't searched for and no barrier was calculated, so a member with no remark on a lower product may be only metastable too. Members can also differ in their cell, as each one's coverage shows, and unlike surfaces in their slab's thickness and in how fully they're ended."], "members": [{"member": "bare amorphous Al₂O₃", "note": "0.9 per nm²; O bonded to the surface's Al at 1.75 Å; the search also met a lower product of a reaction, at -3.03 eV in r²SCAN+rVV10; its class is unchecked against measurements. ", "r²SCAN+rVV10": -2.19, "rev-vdW-DF2": -1.88, "RPBE-D3": -1.63, "HSE06-D3": -2.26, "ωB97M-V": -2.34}, {"member": "amorphous Al₂O₃ with 7.2 F per nm²", "note": "0.9 per nm²; O bonded to the surface's Al at 1.81 Å, hydrogen-bonded; counted from a metastable form of the clean slab; its class is unchecked against measurements", "r²SCAN+rVV10": -1.98, "rev-vdW-DF2": -1.78, "RPBE-D3": -1.68, "HSE06-D3": -1.94, "ωB97M-V": -2.03}, {"member": "amorphous Al₂O₃ with 7.2 OH per nm²", "note": "0.9 per nm²; O bonded to the surface's Al at 1.96 Å, hydrogen-bonded; counted from a metastable form of the clean slab; its class is unchecked against measurements", "r²SCAN+rVV10": -1.44, "rev-vdW-DF2": -1.27, "RPBE-D3": -1.24, "HSE06-D3": -1.4, "ωB97M-V": -1.51}], "agreement": {"margin": 0.05, "all methods": {"on_each_member's_sign": {"agree": 3, "disagree": 0}, "on_each_pair's_order": {"agree": 2, "disagree": 0, "too_close_to_tell": 1}}, "rev-vdW-DF2 against r²SCAN+rVV10": {"on_each_member's_sign": {"agree": 3, "disagree": 0}, "on_each_pair's_order": {"agree": 3, "disagree": 0}, "mean_difference": 0.227, "mean_absolute_difference_as_percent_of_the_mean_size": 12.1, "mean_absolute_difference_in_changes_between_members_as_percent_of_their_mean_size": 18.7}, "RPBE-D3 against r²SCAN+rVV10": {"on_each_member's_sign": {"agree": 3, "disagree": 0}, "on_each_pair's_order": {"agree": 2, "disagree": 0, "too_close_to_tell": 1}, "mean_difference": 0.353, "mean_absolute_difference_as_percent_of_the_mean_size": 18.9, "mean_absolute_difference_in_changes_between_members_as_percent_of_their_mean_size": 48.0}, "HSE06-D3 against r²SCAN+rVV10": {"on_each_member's_sign": {"agree": 3, "disagree": 0}, "on_each_pair's_order": {"agree": 3, "disagree": 0}, "mean_difference": 0.00333, "mean_absolute_difference_as_percent_of_the_mean_size": 2.7, "mean_absolute_difference_in_changes_between_members_as_percent_of_their_mean_size": 14.7}, "ωB97M-V against r²SCAN+rVV10": {"on_each_member's_sign": {"agree": 3, "disagree": 0}, "on_each_pair's_order": {"agree": 3, "disagree": 0}, "mean_difference": -0.09, "mean_absolute_difference_as_percent_of_the_mean_size": 4.8, "mean_absolute_difference_in_changes_between_members_as_percent_of_their_mean_size": 13.3}}}]}